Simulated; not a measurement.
{"property": "how strain changes a point defect's energies", "host": "wurtzite ZnO", "formula": "ZnO", "defect": "N on a site of O paired with S on a site of O", "symbol": "N_O–S_O", "method": "Plane-wave PAW DFT, in a supercell of 300 sites with one k-point at Γ, Gaussian smearing of 0.01 eV and no symmetry, at 0 K and without vibrations, dispersion or spin–orbit coupling. Each charge starts from its own lowest site, structure and spin, which a search of many sites, rebonded shapes and random moves had found in r²SCAN and HSE06, without strain and with an older build. HSE06 relaxed the atoms to 0.005 eV/Å without strain, and to 0.01 at each strain of the series. DD-r²SCAN and r²SCAN each moved the atoms again, without strain. Each method has its own lattice and elastic constants, and its cutoff's middle is 510 eV in HSE06, 570 eV in DD-r²SCAN and 570 eV in r²SCAN. DD-r²SCAN is a dielectric-dependent global hybrid on r²SCAN, whose 23.1% of exact exchange is the inverse of r²SCAN's optical permittivity. Each relaxed cell was searched for lower electronic states, with an open shell's net spin held. A strained one starts from the unstrained structure and magnetic order, so another form may come lower under strain. Dipoles come from the stress less the perfect supercell's, averaged over the defect's own symmetry. Charged formation energies have Kumagai and Oba's correction, with r²SCAN's static permittivity and its slope in the strain. Their dipoles take the band edge's own slope, in place of the program's estimated offset.", "known_error": "Against measurements, and as a share of their mean size, HSE06 missed the volumes of 12 dopants in Si, Ge, GaAs and diamond by 20% on average, the pressure shifts of 16 levels in Si, Ge, GaAs and InP by 19%, and the traceless dipoles of 6 defects in Si and diamond by 26%, with every clear sign right. Most of those levels' shifts are largely the band's own. No other host was checked, and so no oxide or nitride.", "definitions": "Strain and stress are positive in tension. The conventional cell's a lies along x and its b in the plane of x and y, and tensors are listed as xx, yy, zz, yz, xz and xy. The elastic dipole is minus the formation energy's slope in the strain, with the atoms' chemical potentials fixed. The relaxation volume is that energy's slope in the pressure, where 1 Å³ is 6.24 meV/GPa. It's the crystal's change of volume at a fixed number of sites. An atom's listed neighbours are only its nearest, and may leave out bonds that are over about a tenth longer. A charged defect's values depend on where its electrons go, and have the Fermi level tied to the valence band's top unless they name the conduction band. Where a strain splits either edge, dipoles and slopes take its mean, while the series takes the highest valence state and the lowest conduction one. Under biaxial strain the crystal is a film on the named plane with a free face, and under uniaxial stress a bar along the named direction with free sides, both by linear elasticity. Slopes are for the printed orientation under each equivalent plane or direction. The series takes at each sign the one that lowers the energy most, as if the defect could turn. Each charge is oriented and turned by itself, so the difference of two charges' printed slopes needn't be a level's. The values hold only for the printed form and its copies under the host's symmetry. Any form on an unlike site or along an unlike bond (basal instead of along c, or the reverse) wasn't strained, though it can lie close in energy and have slopes of the other sign.", "notes": ["By the search it can also take the charge +2, +3 and +4, at which it wasn't strained."], "host_crystal": {"space_group": "P6_3mc", "a_b_c_Å": {"HSE06": [3.249, 3.249, 5.221], "DD-r²SCAN": [3.226, 3.226, 5.176], "r²SCAN": [3.236, 3.236, 5.211]}, "volume_per_atom_Å3": {"HSE06": 11.94, "DD-r²SCAN": 11.66, "r²SCAN": 11.81}, "bulk_modulus_GPa": {"HSE06": 145, "DD-r²SCAN": 158, "r²SCAN": 150}, "elastic_constants_in_HSE06_GPa": {"C11": 213, "C12": 121, "C13": 105, "C33": 219, "C44": 43, "C66": 46}, "band_gap_eV": {"HSE06": 2.52, "DD-r²SCAN": 3.41, "r²SCAN": 1.26}, "gap_under_pressure_meV_per_GPa": {"HSE06": 16.1, "DD-r²SCAN": 15.4, "r²SCAN": 10.3}, "dipole_to_add_per_unit_charge_for_the_conduction_band_in_HSE06_eV": [1.6, 1.6, 3.6, 0.0, 0.0, 0.0]}, "states": [{"charge": 1, "net_spin_μB": 0, "structure_in_HSE06": {"point_group_within_0.1_Å": "1", "in_words": "One N has 1 S at 1.81 Å and 3 Zn at 1.95 to 2.02 Å, and lies 0.81 Å from a site of O, which in the perfect crystal has 4 neighbours at a mean 1.98 Å. One S has 1 N at 1.81 Å and 3 Zn at 2.29 to 2.38 Å, and lies 0.66 Å from a site of O, which in the perfect crystal has 4 neighbours at a mean 1.98 Å. The host's other largest moves are Zn by 0.73 Å, Zn by 0.36 Å, Zn by 0.33 Å and Zn by 0.32 Å.", "nearest_atoms_Å": ["N -0.44 -0.79 0.01", "S 0.45 0.79 -0.01", "Zn 1.13 -1.21 1.09", "Zn -2.30 -0.49 0.72", "Zn -0.65 -1.44 -1.89", "Zn -1.02 2.33 0.83", "Zn 0.87 1.24 -2.24", "Zn -0.71 -3.73 0.84"]}, "Bader_charges_and_volumes_in_HSE06": "N -1.26 e and 13.3 Å³; S -0.42 e and 20.3 Å³; the perfect host's O -1.31 e and 13.4 Å³; the perfect host's Zn +1.31 e and 10.4 Å³", "elastic_dipole_eV": {"HSE06": [13.9, 10.8, 17.2, -1.2, -0.9, -6.2], "DD-r²SCAN": [14.3, 10.6, 17.9, -0.9, -1.0, -6.3], "r²SCAN": [13.4, 10.0, 17.1, -0.9, -1.0, -5.9]}, "relaxation_volume_Å3": {"HSE06": 15.6, "DD-r²SCAN": 14.6, "r²SCAN": 14.5}, "relaxation_volume_with_the_Fermi_level_at_the_conduction_band_Å3": {"HSE06": 18.1, "DD-r²SCAN": 17.1, "r²SCAN": 16.1}, "slopes_of_the_formation_energy": {"meV_per_%_of_biaxial_strain": {"(0 0 1)": {"HSE06": -82, "DD-r²SCAN": -65, "r²SCAN": -61}}, "meV_per_%_of_strain_under_uniaxial_stress": {"[1 0 0]": {"HSE06": -45, "DD-r²SCAN": -45, "r²SCAN": -40}, "[1 1 0]": {"HSE06": 65, "DD-r²SCAN": 75, "r²SCAN": 72}, "[0 1 0]": {"HSE06": -90, "DD-r²SCAN": -84, "r²SCAN": -80}}}}, {"charge": 0, "net_spin_μB": 1, "structure_in_HSE06": {"point_group_within_0.04_Å": "m", "in_words": "One N has 4 Zn at 1.98 to 1.99 Å, and lies on a site of O, which in the perfect crystal has 4 neighbours at a mean 1.98 Å. One S has 4 Zn at 2.26 to 2.29 Å, and lies on a site of O, which in the perfect crystal has 4 neighbours at a mean 1.98 Å. The host's other largest moves are Zn by 0.40 Å. The largest moments, in μB, are 0.60 on N and 0.10 on S.", "nearest_atoms_Å": ["N 0.00 0.89 1.30", "S 0.00 -0.89 -1.30", "Zn 1.68 1.80 1.83", "Zn -1.68 1.80 1.83", "Zn 0.00 -1.00 1.87", "Zn 0.00 1.28 -0.65", "Zn -1.83 -2.03 -0.63", "Zn 1.83 -2.03 -0.63", "Zn 0.00 -0.96 -3.59"]}, "Bader_charges_and_volumes_in_HSE06": "N -1.24 e and 14.0 Å³; S -0.96 e and 22.7 Å³", "elastic_dipole_eV": {"HSE06": [13.1, 12.1, 10.4, -1.9, 0.0, 0.0], "DD-r²SCAN": [14.1, 13.1, 11.5, -2.0, 0.0, 0.0], "r²SCAN": [12.4, 11.2, 10.6, -1.5, 0.0, 0.0]}, "relaxation_volume_Å3": {"HSE06": 13.0, "DD-r²SCAN": 13.0, "r²SCAN": 12.1}, "slopes_of_the_formation_energy": {"meV_per_%_of_biaxial_strain": {"(0 0 1)": {"HSE06": -151, "DD-r²SCAN": -154, "r²SCAN": -127}}, "meV_per_%_of_strain_under_uniaxial_stress": {"[1 0 0]": {"HSE06": -50, "DD-r²SCAN": -50, "r²SCAN": -42}, "[1 1 0], [0 1 0]": {"HSE06": -39, "DD-r²SCAN": -38, "r²SCAN": -29}}}}, {"charge": -1, "net_spin_μB": 0, "structure_in_HSE06": {"point_group_within_0.1_Å": "1", "in_words": "One N has 4 Zn at 1.90 to 1.92 Å, and lies on a site of O, which in the perfect crystal has 4 neighbours at a mean 1.98 Å. One S has 4 Zn at 2.23 to 2.28 Å, and lies on a site of O, which in the perfect crystal has 4 neighbours at a mean 1.98 Å.", "nearest_atoms_Å": ["N -0.84 1.47 0.00", "S 0.84 -1.47 0.00", "Zn -2.40 2.36 0.61", "Zn -0.99 -0.30 0.69", "Zn 0.78 2.29 0.60", "Zn -0.80 1.39 -1.92", "Zn 0.84 -3.57 0.73", "Zn 2.65 -0.35 0.70", "Zn 0.82 -1.41 -2.26"]}, "Bader_charges_and_volumes_in_HSE06": "N -1.55 e and 14.1 Å³; S -1.01 e and 22.5 Å³", "elastic_dipole_eV": {"HSE06": [11.3, 11.9, 12.3, 0.0, -0.1, -0.4], "DD-r²SCAN": [12.1, 12.6, 13.0, 0.1, -0.1, -0.5], "r²SCAN": [10.7, 11.2, 11.7, 0.1, -0.1, -0.5]}, "relaxation_volume_Å3": {"HSE06": 13.1, "DD-r²SCAN": 12.7, "r²SCAN": 11.9}, "relaxation_volume_with_the_Fermi_level_at_the_conduction_band_Å3": {"HSE06": 10.5, "DD-r²SCAN": 10.2, "r²SCAN": 10.3}, "slopes_of_the_formation_energy": {"meV_per_%_of_biaxial_strain": {"(0 0 1)": {"HSE06": -114, "DD-r²SCAN": -113, "r²SCAN": -100}}, "meV_per_%_of_strain_under_uniaxial_stress": {"[1 0 0], [1 1 0]": {"HSE06": -28, "DD-r²SCAN": -27, "r²SCAN": -22}, "[0 1 0]": {"HSE06": -39, "DD-r²SCAN": -39, "r²SCAN": -34}}}}], "levels": [{"transition": "(+1/0)", "notes": ["These charges' lowest forms are different centres, on unlike sites, along unlike axes or with their parts exchanged. So this level and its shifts hold only if the defect can move from one to the other.", "In r²SCAN it lies outside the gap."], "above_the_valence_band_eV": {"HSE06": 0.97, "DD-r²SCAN": 1.15, "r²SCAN": -0.2}, "growth_of_its_distance_from_the_valence_band_meV_per_GPa": {"HSE06": -16, "DD-r²SCAN": -10, "r²SCAN": -15}, "growth_of_its_distance_from_the_conduction_band_meV_per_GPa": {"HSE06": 32, "DD-r²SCAN": 25, "r²SCAN": 25}}, {"transition": "(0/-1)", "notes": ["These charges' lowest forms are different centres, on unlike sites, along unlike axes or with their parts exchanged. So this level and its shifts hold only if the defect can move from one to the other."], "above_the_valence_band_eV": {"HSE06": 1.67, "DD-r²SCAN": 2.2, "r²SCAN": 0.89}, "growth_of_its_distance_from_the_valence_band_meV_per_GPa": {"HSE06": 0, "DD-r²SCAN": -2, "r²SCAN": -1}, "growth_of_its_distance_from_the_conduction_band_meV_per_GPa": {"HSE06": 16, "DD-r²SCAN": 17, "r²SCAN": 11}}], "agreement_of_the_methods": "Each of the defect's volumes and slopes has 3 methods. Of the 18 that aren't close to zero, they agree on every sign, and their range is a median 14% of the largest size. They agree on the order of the charges' volumes.", "series_in_HSE06": {"hydrostatic_pressure": {"volume_change_%": [-1.5, 0.0, 1.5], "pressure_GPa": [2.25, 0.0, -2.1], "band_gap_eV": [2.559, 2.524, 2.489], "charge_+1": {"change_in_formation_energy_meV": [208, 0, -213], "the_same_at_the_conduction_band_meV": [243, 0, -248], "mean_distance_from_N_to_its_1_nearest_S_Å": [1.811, 1.812, 1.815], "mean_distance_from_S_to_its_1_nearest_N_Å": [1.811, 1.812, 1.815]}, "charge_0": {"change_in_formation_energy_meV": [179, 0, -175], "mean_distance_from_N_to_its_4_nearest_Zn_Å": [1.972, 1.983, 1.993], "mean_distance_from_S_to_its_4_nearest_Zn_Å": [2.259, 2.268, 2.278]}, "charge_-1": {"change_in_formation_energy_meV": [179, 0, -176], "mean_distance_from_N_to_its_4_nearest_Zn_Å": [1.902, 1.909, 1.916], "mean_distance_from_S_to_its_4_nearest_Zn_Å": [2.243, 2.252, 2.261]}, "(+1/0)_between_different_centres_above_the_valence_band_eV": [0.941, 0.97, 1.009], "(0/-1)_between_different_centres_above_the_valence_band_eV": [1.673, 1.674, 1.673]}, "biaxial_strain_on_(0 0 1)": {"strain_%": [-2.0, -1.0, 0.0, 1.0, 2.0], "stress_GPa": [-4.88, -2.39, 0.0, 2.27, 4.43], "volume_change_per_unit_strain": 1.04, "band_gap_eV": [2.508, 2.519, 2.524, 2.523, 2.516], "rise_of_the_valence_top_beyond_its_mean_slope_meV": [2, 1, 0, 1, 3], "charge_+1": {"change_in_formation_energy_meV": [123, 72, 0, -94, -210], "the_same_at_the_conduction_band_meV": [107, 67, 0, -95, -218], "mean_distance_from_N_to_its_1_nearest_S_Å": [1.81, 1.811, 1.812, 1.814, 1.815], "mean_distance_from_S_to_its_1_nearest_N_Å": [1.81, 1.811, 1.812, 1.814, 1.815]}, "charge_0": {"change_in_formation_energy_meV": [296, 150, 0, -152, -303], "mean_distance_from_N_to_its_4_nearest_Zn_Å": [1.964, 1.972, 1.983, 1.993, 2.004], "mean_distance_from_S_to_its_4_nearest_Zn_Å": [2.251, 2.26, 2.268, 2.277, 2.287]}, "charge_-1": {"change_in_formation_energy_meV": [223, 113, 0, -115, -233], "mean_distance_from_N_to_its_4_nearest_Zn_Å": [1.899, 1.904, 1.909, 1.915, 1.921], "mean_distance_from_S_to_its_4_nearest_Zn_Å": [2.238, 2.245, 2.252, 2.26, 2.269]}, "(+1/0)_between_different_centres_above_the_valence_band_eV": [1.143, 1.048, 0.97, 0.913, 0.878], "(0/-1)_between_different_centres_above_the_valence_band_eV": [1.601, 1.636, 1.674, 1.71, 1.743]}, "uniaxial_stress_along_[1 0 0]_unless_another_is_named": {"strain_%": [-1.0, 0.0, 1.0], "stress_GPa": [-1.33, 0.0, 1.3], "volume_change_per_unit_strain": 0.29, "band_gap_eV": [2.506, 2.524, 2.507], "rise_of_the_valence_top_beyond_its_mean_slope_meV": [17, 0, 16], "charge_+1": {"direction": ["[1 1 0]", null, "[0 1 0]"], "change_in_formation_energy_meV": [-51, 0, -75], "the_same_at_the_conduction_band_meV": [-69, 0, -92], "mean_distance_from_N_to_its_1_nearest_S_Å": [1.812, 1.812, 1.81], "mean_distance_from_S_to_its_1_nearest_N_Å": [1.812, 1.812, 1.81]}, "charge_0": {"direction": ["[1 1 0]", null, "[1 0 0]"], "change_in_formation_energy_meV": [38, 0, -50], "mean_distance_from_N_to_its_4_nearest_Zn_Å": [1.98, 1.983, 1.985], "mean_distance_from_S_to_its_4_nearest_Zn_Å": [2.265, 2.268, 2.27]}, "charge_-1": {"direction": ["[1 0 0]", null, "[0 1 0]"], "change_in_formation_energy_meV": [11, 0, -56], "mean_distance_from_N_to_its_4_nearest_Zn_Å": [1.907, 1.909, 1.91], "mean_distance_from_S_to_its_4_nearest_Zn_Å": [2.25, 2.252, 2.255]}, "(+1/0)_between_different_centres_above_the_valence_band_eV": [1.059, 0.97, 0.995], "(0/-1)_between_different_centres_above_the_valence_band_eV": [1.646, 1.674, 1.667]}}, "run_times": ["HSE06 relaxation and search for lower states of the perfect supercell, in the DFT code (300 atoms): 42 s on one H200.", "HSE06 relaxation and search for lower states, in the DFT code, 3 runs (300 atoms): 51 to 64 s each on one H100.", "HSE06 relaxations and searches for lower states under strain of the perfect supercell, in the DFT code, 5 runs (300 atoms): 83 to 149 s each on one H200.", "HSE06 relaxations and searches for lower states under strain, in the DFT code, 3 runs (300 atoms): 343 to 417 s each on one H100.", "DD-r²SCAN relaxation and search for lower states of the perfect supercell, in the DFT code (300 atoms): 66 s on one H200.", "DD-r²SCAN relaxation and search for lower states, in the DFT code, 3 runs (300 atoms): 70 to 91 s each on one H100.", "r²SCAN relaxation and search for lower states of the perfect supercell, in the DFT code (300 atoms): 86 s on 32 vCPUs (AMD EPYC).", "r²SCAN relaxation and search for lower states, in the DFT code, 3 runs (300 atoms): 149 to 234 s each on 32 vCPUs (AMD EPYC 9755, Intel Xeon 6975P-C)."]}